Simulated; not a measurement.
{"series": "Wet etching of Si(SiH₃)₃–Cl by HF", "what_changes": "the number of explicit waters", "about": "These values are gathered from the members' own records, and the series may have further members that aren't given here. A pair of members is compared in the methods that have both. The methods disagree on it if two put it in opposite orders, each by more than any stated margin, and it's otherwise too close to tell if one is within that margin. Signs are counted likewise. A percentage is null where the mean size is within the margin. Agreement between methods doesn't show that they're right.", "quantities": [{"quantity": "the free-energy barrier at 25 °C, in kJ/mol, as the largest rise from the separate reactants, their complex or an intermediate", "methods_and_checks": ["Each cluster is a free molecule, whose name gives the bond that breaks after a dash, or as atoms 1 and 2 of its SMILES, and one step's rate isn't a film's etch rate. The functionals' values are def2-TZVPD single points by PySCF 2.15.1, in SMD water unless another continuum is named, on B3LYP-D4's structures, which a learned potential proposed, and with B3LYP-D4's vibrations. Any CCSD(T) is Psi4 1.11's DLPNO, with MP2's correction to the basis limit and ωB97M-V's solvation. The separate reactants are the cluster alone, and the etchant with its waters, each at 1 mol/L but for water, which is pure. Every method's barrier is along the path whose top is the lowest found by ωB97M-V, though it may start from a minimum beside that path, and every method's highest free energy is on that same path, which needn't be the lowest by the other methods. These calculations missed their check against measurements. ωB97M-V's barriers are 13 kJ/mol (17%) off on average for molecules in water, and order 49 of 53 clearly different pairs rightly, but its differences are about as far off as the measured ones are large. Against films' etch rates it's 27 kJ/mol (30%) off for Si, Ge and their compounds, and 44 (54%) too low for metals' oxides. It orders only 24 of 35 clear pairs of films rightly, and wrongly makes nitride faster than silica in dilute HF, and Ge slower than Si in H₂O₂."], "members": [{"member": "no further water molecules", "note": "Direct.", "ωB97M-V": 152.4, "PBE0-D3(BJ)": 156.4, "r²SCAN-D4": 147.0, "LC-ωPBE-D3(BJ)": 166.7, "CCSD(T)": 167.5, "ωB97M-V in C-PCM": 151.8}, {"member": "1 further water molecule", "note": "Associative.", "ωB97M-V": 42.2, "PBE0-D3(BJ)": 52.4, "r²SCAN-D4": 45.6, "LC-ωPBE-D3(BJ)": 51.8, "CCSD(T)": 57.4, "ωB97M-V in C-PCM": 61.8}, {"member": "2 further water molecules", "note": "Associative.", "ωB97M-V": 58.2, "PBE0-D3(BJ)": 68.7, "r²SCAN-D4": 59.4, "LC-ωPBE-D3(BJ)": 69.6, "CCSD(T)": 76.0, "ωB97M-V in C-PCM": 75.8}, {"member": "3 further water molecules", "note": "Associative. Its record lists a doubt.", "ωB97M-V": 26.6, "PBE0-D3(BJ)": 32.6, "r²SCAN-D4": 28.6, "LC-ωPBE-D3(BJ)": 28.1, "CCSD(T)": 39.0, "ωB97M-V in C-PCM": 34.2}, {"member": "4 further water molecules", "note": "Associative.", "ωB97M-V": 34.2, "PBE0-D3(BJ)": 46.8, "r²SCAN-D4": 38.3, "ωB97M-V in C-PCM": 47.1}, {"member": "6 further water molecules", "note": "Associative. Its record lists a doubt.", "ωB97M-V": 30.8, "PBE0-D3(BJ)": 38.5, "r²SCAN-D4": 35.3, "LC-ωPBE-D3(BJ)": 36.5, "ωB97M-V in C-PCM": 37.6}]}, {"quantity": "the path's highest free energy above the separate reactants at 25 °C, in kJ/mol", "methods_and_checks": ["Each cluster is a free molecule, whose name gives the bond that breaks after a dash, or as atoms 1 and 2 of its SMILES, and one step's rate isn't a film's etch rate. The functionals' values are def2-TZVPD single points by PySCF 2.15.1, in SMD water unless another continuum is named, on B3LYP-D4's structures, which a learned potential proposed, and with B3LYP-D4's vibrations. Any CCSD(T) is Psi4 1.11's DLPNO, with MP2's correction to the basis limit and ωB97M-V's solvation. The separate reactants are the cluster alone, and the etchant with its waters, each at 1 mol/L but for water, which is pure. Every method's barrier is along the path whose top is the lowest found by ωB97M-V, though it may start from a minimum beside that path, and every method's highest free energy is on that same path, which needn't be the lowest by the other methods. These calculations missed their check against measurements. ωB97M-V's barriers are 13 kJ/mol (17%) off on average for molecules in water, and order 49 of 53 clearly different pairs rightly, but its differences are about as far off as the measured ones are large. Against films' etch rates it's 27 kJ/mol (30%) off for Si, Ge and their compounds, and 44 (54%) too low for metals' oxides. It orders only 24 of 35 clear pairs of films rightly, and wrongly makes nitride faster than silica in dilute HF, and Ge slower than Si in H₂O₂."], "members": [{"member": "no further water molecules", "ωB97M-V": 152.4, "PBE0-D3(BJ)": 156.4, "r²SCAN-D4": 147.0, "LC-ωPBE-D3(BJ)": 166.7, "CCSD(T)": 167.5, "ωB97M-V in C-PCM": 151.8}, {"member": "1 further water molecule", "ωB97M-V": 42.2, "PBE0-D3(BJ)": 52.4, "r²SCAN-D4": 45.6, "LC-ωPBE-D3(BJ)": 51.8, "CCSD(T)": 57.4, "ωB97M-V in C-PCM": 61.8}, {"member": "2 further water molecules", "ωB97M-V": 58.2, "PBE0-D3(BJ)": 68.7, "r²SCAN-D4": 59.4, "LC-ωPBE-D3(BJ)": 69.6, "CCSD(T)": 76.0, "ωB97M-V in C-PCM": 75.8}, {"member": "3 further water molecules", "ωB97M-V": 26.6, "PBE0-D3(BJ)": 32.6, "r²SCAN-D4": 28.6, "LC-ωPBE-D3(BJ)": 28.1, "CCSD(T)": 39.0, "ωB97M-V in C-PCM": 34.2}, {"member": "4 further water molecules", "ωB97M-V": 34.2, "PBE0-D3(BJ)": 46.8, "r²SCAN-D4": 38.3, "ωB97M-V in C-PCM": 47.1}, {"member": "6 further water molecules", "ωB97M-V": 30.8, "PBE0-D3(BJ)": 38.5, "r²SCAN-D4": 35.3, "LC-ωPBE-D3(BJ)": 36.5, "ωB97M-V in C-PCM": 37.6}]}]}